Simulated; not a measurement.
{"formula": "Fr5ReO6", "space_group": "C2/m", "property": "Bader charges", "method": {"name": "r²SCAN, with Bader's analysis of the density", "program": "our DFT code", "known_error": "In our tests on over 100 crystals, our DFT code's and VASP's mean charges of an element differed by 0.01 e in the median, and by about 0.3 e at most, in perchlorates, where our DFT code's match a calculation with all the electrons."}, "notes": ["A Bader charge is not an oxidation state: in a salt it's usually smaller, and in an alloy it also counts how the atoms share the space.", "Our own script averages the atoms' charges, and gives any maximum of the density on a bond between two like atoms of a non-metal or metalloid to those atoms.", "The values leave out spin–orbit coupling.", "The remaining notes are on the crystal's structure and ground state.", "Nearly all the compounds of Fr from which the hull is built are copies of like elements' compounds, so a missing competing phase is likelier than usual.", "The gap in r²SCAN is typically 20 to 30% too narrow, by our tests."], "structure": {"cell": {"a": 7.073, "b": 12.408, "c": 6.81, "beta": 109.32}, "sites": [["Fr", "2a", 0, 0, 0], ["Fr", "4g", 0, 0.3397, 0], ["Fr", "4h", 0, 0.1679, 0.5], ["Re", "2d", 0, 0.5, 0.5], ["O", "4i", 0.3391, 0, 0.6776], ["O", "8j", 0.1659, 0.3923, 0.6689]], "relaxed_in": "r²SCAN", "starting_structure": "a guess, made by putting other elements into another crystal's structure, with its cell estimated from like compounds, by learned potentials and a fit to DFT's volumes"}, "values": {"mean_charges_e": {"Fr": 0.85, "Re": 3.06, "O": -1.22}, "mean_basin_volumes_Å3": {"Fr": 36.3, "Re": 8.9, "O": 15.2}}, "ground_state": {"method": "r²SCAN", "program": "our DFT code", "energy_above_hull_meV_per_atom": 16, "magnetic_order": "none"}, "run_times": {"this_property": ["Our DFT code, r²SCAN single point with Bader charges (12 atoms, 135 k-points): 45 s on 4 vCPUs (Intel Xeon)."]}}